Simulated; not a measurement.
{"material": "Pm-3m ScPt(110) on Cmcm Ta₃N₅(001)", "family": "metals on semiconductors and insulators", "design": {"substrate": "Ta3N5", "film": "ScPt", "fit": 1}, "method": "One abrupt interface between two stoichiometric slabs in vacuum, at 0 K, with the film strained to the substrate. Indices are on the axes of each space group's standard setting. Each crystal was relaxed beforehand in r²SCAN+rVV10 in VASP. The learned potential PET-MAD ranked its faces and endings, and with D3 chose the arrangement, and but for magnetic metals and some other magnets set the film's thinning and inner displacements and each slab's far face, which DFT holds as they are. r²SCAN+rVV10 in our DFT code (PAW, 480 eV, dipole correction) relaxed up to 6 Å on each side of the interface, and the same atoms of each slab alone, for up to three pairs of endings. The values are those of the pair with the highest work of separation less the cost of its two cuts, which is the potential's less what the bare slabs gain in DFT. Band edges are those of the unstrained bulk crystals in HSE06, plus any spin–orbit shift from r²SCAN in VASP, lined up by the atoms' potentials in each slab's middle, and followed to the interface along any field there.", "check_against_measurements": {"summary": "The barriers were compared with published measurements on 249 pairs, whatever face was measured and with a pair's two barriers related by its measured gap, and were 0.45 eV off for electrons and 0.53 for holes (root mean square), with the largest misses on wide gaps. Their differences between two substrates under one metal beat predicting none, though for electrons only narrowly without the gaps of over 5 eV, but those between two metals on one substrate didn't: they were 0.44 eV off against 0.38, though 70% of those measured at 0.2 eV or more had the right sign. The works were compared with those of 62 pairs, mostly from liquid drops on ceramics or glass and then raised by 28% (the median by which the solid metals' calculated surface energies exceed their liquids' measured surface tensions), and were 0.76 J/m² too high on average, most of all on nitrides, SiC and diamond, and their differences were worse than predicting none (1.04 against 0.54 J/m²). The dipole is unchecked. Where two metals' barriers were calculated to differ by 0.65 eV or more, the measured difference was typically a third of that, so a ranking of metals is the calculation's, and may not hold in real contacts. The 25 electron barriers that were calculated at 0.6 eV or less, with 1.5 eV or more for holes, were 0.5 eV too low on average. About a fifth of the library was added after this comparison: most of its magnets, ordered alloys and semimetals, every crystal of over 24 atoms, and those with Pr, Nd or a noble gas. Eleven electron barriers with those metals, seven of them Cr's, were then 0.77 eV off, or 0.43 without Cr on BN, which was 2.2 eV too low. Three more were stopped unfinished.", "properties": {"electron barrier": {"bar": "missed, with an error in a change of substrate of 0.63 eV, against a bar of 0.40 and 1.31 for predicting no change", "least_change_taken_as_resolved": "0.65 eV"}, "hole barrier": {"bar": "missed, with an error in a change of substrate of 0.80 eV, against a bar of 0.40 and 1.71 for predicting no change", "least_change_taken_as_resolved": "0.8 eV"}}, "failed": {"a barrier's change between two metals on one substrate": "an error of 0.44 eV, against a bar of 0.40 and 0.38 for predicting no change", "work of separation": "an error in a change of 1.04 J/m², against a bar of 0.45 and 0.54 for predicting no change"}}, "known_limit": "Against measurements of liquid metals on crystals with a gap, this method's works of separation did worse than predicting no change. They are those of ideal, clean faces, and can be many times the measured ones, above all on diamond, SiC and nitrides. Our DFT code often warns that a k-mesh, which is shifted off Γ, lacks the crystal's symmetry. For 107 bulk crystals with that warning, the HSE06 gaps were within 0.1 eV of VASP's. Its effect on the slabs is untested.", "warnings": ["Nothing tests how far the two crystals would react in time, or whether this interface could be grown. Other faces, endings or oxygen contents can give very different values."], "caution": "Some of these results are doubtful; see the notes after them.", "substrate": {"formula": "Ta3N5", "space_group": "Cmcm", "lattice_lengths_A": [3.874, 10.24, 10.272], "face": "(001)", "cells_in_the_ending": 1, "outer_planes_before_relaxing": "TaN, N at 0.6 Å, TaN at 2.0 Å", "on_the_relaxed_bare_face": "each element's outermost atom lies at a depth of 0.0 Å for N and 0.2 Å for Ta", "hse06_gap_eV": 2.24, "r2scan_rvv10_gap_without_spin_orbit_coupling_eV": 1.58, "spin_orbit_coupling_included": true, "bare_ionisation_energy_eV": 5.39, "bare_electron_affinity_eV": 3.16}, "film": {"formula": "ScPt", "space_group": "Pm-3m", "lattice_lengths_A": [3.282, 3.282, 3.282], "face": "(110)", "cells_in_the_ending": 1, "outer_planes_before_relaxing": "ScPt, ScPt at 2.3 Å", "on_the_relaxed_bare_face": "each element's outermost atom lies at a depth of 0.0 Å for Sc and 0.2 Å for Pt", "note": "The lattice lengths are the unstrained crystal's, and the bare levels the strained film's.", "bare_work_function_eV": 3.72}, "fit": "4 cells of ScPt(110) on 3 of Ta₃N₅(001), with [1-1-1] along [1-10], in 59.5 Å² and 160 atoms; the film is strained by +2.2% and −4.5% in the plane and +1.6% along its normal", "values": {"electron_barrier_eV": 0.19, "hole_barrier_eV": 2.05, "work_of_separation_J_per_m2": 2.77, "shortest_distance_across_A": 2.09, "interface_dipole_eV": 0.37}, "standard_errors": {"electron_barrier_eV": 0.2, "hole_barrier_eV": 0.2, "interface_dipole_eV": 0.2}, "definitions": {"electron_barrier_eV": "The substrate's conduction edge less the Fermi level.", "hole_barrier_eV": "The Fermi level less the substrate's valence edge.", "work_of_separation_J_per_m2": "The energy to part the interface into two relaxed slabs, with the film still strained.", "shortest_distance_across_A": "The shortest distance between an atom of the substrate and one of the film.", "interface_dipole_eV": "How far joining raises the film's levels against the substrate's, from where a common vacuum level puts them.", "standard_errors": "Rough allowances for tied endings, a field in a slab, charge in r²SCAN's bands or a semimetal's gap on the k-mesh. They aren't statistical, and leave out the method's own error."}, "search": ["the learned potential PET-MAD, with D3's dispersion, relaxed 32 placings, and has a work of separation of 2.70 J/m² for this one", "Ta₃N₅ ends, before relaxing and in one cell of its face, in TaN, N at 0.6 Å, TaN at 2.0 Å", "ScPt ends, before relaxing and in one cell of its face, in ScPt, ScPt at 2.3 Å"], "other_endings": [], "bonding": "shortest distance across 2.09 Å (Sc–N, the film's atom first); contacts within 1.17 times their covalent radii and 0.7 Å of both atoms' shortest: Sc–N 11.8 per nm² at 2.09–2.45 Å, Pt–Ta 6.7 per nm² at 2.58–3.09 Å, Sc–Ta 1.7 per nm² at 3.00 Å", "structure": {"cell_A": [[-1.937, 5.12, 0.0], [-9.685, -5.12, 0.0], [0.0, 0.0, 50.4]], "symbols": "Ta N N Ta N N N Ta Ta N N Ta N N N Ta Ta N N Ta N N N Ta Ta N N Ta N N N Ta Ta N N Ta N N N Ta Ta N N Ta N N N Ta Ta N N Ta N N N Ta Ta N N Ta N N N Ta Ta N N Ta N N N Ta Ta N N Ta N N N Ta Ta N N Ta N N N Ta Ta N N Ta N N N Ta Ta N N Ta N N N Ta Ta N N Ta N N N Ta Ta N N Ta N N N Ta Sc Pt Sc Pt Sc Pt Sc Pt Sc Pt Sc Pt Sc Pt Sc Pt Sc Pt Sc Pt Sc Pt Sc Pt Sc Pt Sc Pt Sc Pt Sc Pt Sc Pt Sc Pt Sc Pt Sc Pt", "substrate_atoms": 120, "positions_from_the_learned_potential_A": [[-3.88, 1.46, 7.49], [-5.81, 2.02, 7.23], [-3.88, -0.3, 7.95], [-3.87, -1.88, 9.05], [-3.87, 2.51, 9.16], [-3.87, -0.46, 10.56], [-5.81, 1.99, 10.96], [-3.87, 1.38, 11.16], [-3.87, -1.37, 12.37], [-3.87, 3.16, 12.51], [-3.87, 0.48, 12.98], [-3.87, 2.02, 14.32], [-5.81, 2.69, 14.32], [-3.87, 0.48, 15.67], [-3.87, 3.16, 16.14], [-3.87, -1.37, 16.28], [-3.87, 1.37, 17.51], [-5.81, 1.96, 17.65], [-3.87, -0.48, 18.12], [-3.87, -2.02, 19.46], [-3.87, 2.43, 19.46], [-3.87, -0.48, 20.8], [-5.81, 1.96, 21.27], [-3.87, 1.37, 21.41], [-3.87, -1.37, 22.64], [-3.87, 3.16, 22.78], [-3.87, 0.48, 23.25], [-3.87, 2.02, 24.6], [-5.81, 2.69, 24.6], [-3.87, 0.48, 25.94], [-3.87, 3.16, 26.41], [-3.87, -1.37, 26.55], [-3.88, 1.35, 27.75], [-5.82, 1.96, 27.95], [-3.89, -0.49, 28.41], [-3.85, -2.02, 29.78], [-3.87, 2.44, 29.72], [-3.7, -0.55, 31.15], [-5.78, 1.86, 31.66], [-3.8, 1.29, 31.43], [-9.69, -3.66, 7.49], [-1.94, 2.02, 7.23], [-1.94, 4.82, 7.95], [-1.94, 3.24, 9.05], [-9.69, -2.61, 9.16], [-1.94, 4.66, 10.56], [-1.94, 1.99, 10.96], [-9.68, -3.74, 11.16], [-1.94, 3.75, 12.37], [-9.69, -1.96, 12.51], [-9.69, -4.64, 12.98], [-9.69, -3.1, 14.32], [-1.94, 2.69, 14.32], [-9.69, -4.64, 15.67], [-9.69, -1.96, 16.14], [-1.94, 3.75, 16.28], [-9.69, -3.75, 17.51], [-1.94, 1.96, 17.65], [-1.94, 4.64, 18.12], [-1.94, 3.1, 19.46], [-9.69, -2.69, 19.46], [-1.94, 4.64, 20.8], [-1.94, 1.96, 21.27], [-9.69, -3.75, 21.41], [-1.94, 3.75, 22.64], [-9.69, -1.96, 22.78], [-9.69, -4.64, 23.25], [-9.69, -3.1, 24.6], [-1.94, 2.69, 24.6], [-9.69, -4.64, 25.94], [-9.69, -1.96, 26.41], [-1.94, 3.75, 26.55], [-9.67, -3.74, 27.75], [-1.94, 1.95, 27.93], [-1.91, 4.66, 28.39], [-1.91, 3.11, 29.72], [-9.67, -2.66, 29.7], [-1.93, 4.55, 31.16], [-1.9, 1.94, 31.42], [-9.69, -3.85, 31.49], [-7.75, 1.46, 7.49], [-7.75, -3.1, 7.23], [-7.75, -0.3, 7.95], [-7.75, -1.88, 9.05], [-5.81, -2.61, 9.16], [-7.75, -0.46, 10.56], [-7.75, -3.13, 10.96], [-7.75, 1.38, 11.16], [-7.75, -1.37, 12.37], [-5.81, -1.96, 12.51], [-7.75, 0.48, 12.98], [-7.75, 2.02, 14.32], [-7.75, -2.43, 14.32], [-7.75, 0.48, 15.67], [-5.81, -1.96, 16.14], [-7.75, -1.37, 16.28], [-7.75, 1.37, 17.51], [-7.75, -3.16, 17.65], [-7.75, -0.48, 18.12], [-7.75, -2.02, 19.46], [-5.81, -2.69, 19.46], [-7.75, -0.48, 20.8], [-7.75, -3.16, 21.27], [-7.75, 1.37, 21.41], [-7.75, -1.37, 22.64], [-5.81, -1.96, 22.78], [-7.75, 0.48, 23.25], [-7.75, 2.02, 24.6], [-7.75, -2.43, 24.6], [-7.75, 0.48, 25.94], [-5.81, -1.96, 26.41], [-7.75, -1.37, 26.55], [-7.75, 1.38, 27.74], [-7.74, -3.13, 27.95], [-7.76, -0.44, 28.4], [-7.78, -1.93, 29.77], [-5.82, -2.64, 29.77], [-7.8, -0.41, 31.17], [-7.82, -3.09, 31.54], [-7.8, 1.45, 31.51], [-4.03, 3.25, 43.17], [-5.0, -1.88, 42.92], [-4.03, -0.6, 40.79], [-5.0, 1.96, 40.85], [-4.02, 3.24, 38.47], [-4.99, -1.88, 38.47], [-4.13, -0.58, 36.09], [-5.19, 1.99, 36.26], [-3.34, -1.4, 33.02], [-5.67, -1.88, 34.05], [-5.97, 0.69, 43.17], [-8.87, 0.68, 42.92], [-7.9, 1.96, 40.79], [-6.93, -0.6, 40.85], [-5.96, 0.68, 38.47], [-8.87, 0.68, 38.47], [-6.11, -3.18, 36.23], [-7.09, -0.55, 36.17], [-6.07, 0.82, 33.86], [-9.19, 0.87, 33.98], [-7.9, -1.87, 43.17], [-10.81, -1.88, 42.92], [-9.84, -0.6, 40.79], [-8.87, -3.16, 40.85], [-7.9, -1.88, 38.47], [-10.8, -1.88, 38.47], [-10.13, -0.54, 35.96], [-8.89, -2.98, 36.38], [-8.11, -1.54, 33.02], [-10.04, -3.93, 34.07], [-9.84, -4.43, 43.17], [-3.06, 0.68, 42.92], [-2.09, 1.96, 40.79], [-3.06, 4.52, 40.85], [-9.83, -4.44, 38.47], [-3.06, 0.68, 38.47], [-2.01, 1.82, 36.19], [-3.38, 4.1, 35.32], [-1.85, 3.47, 33.0], [-3.54, 1.46, 34.05]], "relaxed_positions_A": [[-3.88, 1.46, 7.49], [-5.81, 2.02, 7.23], [-3.88, -0.3, 7.95], [-3.87, -1.88, 9.05], [-3.87, 2.51, 9.16], [-3.87, -0.46, 10.56], [-5.81, 1.99, 10.96], [-3.87, 1.38, 11.16], [-3.87, -1.37, 12.37], [-3.87, 3.16, 12.51], [-3.87, 0.48, 12.98], [-3.87, 2.02, 14.32], [-5.81, 2.69, 14.32], [-3.87, 0.48, 15.67], [-3.87, 3.16, 16.14], [-3.87, -1.37, 16.28], [-3.87, 1.37, 17.51], [-5.81, 1.96, 17.65], [-3.87, -0.48, 18.12], [-3.87, -2.02, 19.46], [-3.87, 2.43, 19.46], [-3.87, -0.48, 20.8], [-5.81, 1.96, 21.27], [-3.87, 1.37, 21.41], [-3.87, -1.37, 22.64], [-3.87, 3.16, 22.78], [-3.87, 0.48, 23.25], [-3.87, 2.02, 24.6], [-5.81, 2.69, 24.6], [-3.87, 0.48, 25.94], [-3.87, 3.16, 26.41], [-3.87, -1.37, 26.55], [-3.88, 1.38, 27.76], [-5.82, 1.97, 27.92], [-3.9, -0.48, 28.41], [-3.86, -1.99, 29.76], [-3.89, 2.43, 29.7], [-3.68, -0.62, 31.18], [-5.78, 1.77, 31.65], [-3.81, 1.24, 31.41], [-9.69, -3.66, 7.49], [-1.94, 2.02, 7.23], [-1.94, 4.82, 7.95], [-1.94, 3.24, 9.05], [-9.69, -2.61, 9.16], [-1.94, 4.66, 10.56], [-1.94, 1.99, 10.96], [-9.68, -3.74, 11.16], [-1.94, 3.75, 12.37], [-9.69, -1.96, 12.51], [-9.69, -4.64, 12.98], [-9.69, -3.1, 14.32], [-1.94, 2.69, 14.32], [-9.69, -4.64, 15.67], [-9.69, -1.96, 16.14], [-1.94, 3.75, 16.28], [-9.69, -3.75, 17.51], [-1.94, 1.96, 17.65], [-1.94, 4.64, 18.12], [-1.94, 3.1, 19.46], [-9.69, -2.69, 19.46], [-1.94, 4.64, 20.8], [-1.94, 1.96, 21.27], [-9.69, -3.75, 21.41], [-1.94, 3.75, 22.64], [-9.69, -1.96, 22.78], [-9.69, -4.64, 23.25], [-9.69, -3.1, 24.6], [-1.94, 2.69, 24.6], [-9.69, -4.64, 25.94], [-9.69, -1.96, 26.41], [-1.94, 3.75, 26.55], [-9.67, -3.74, 27.76], [-1.94, 1.95, 27.91], [-1.93, 4.66, 28.38], [-1.91, 3.12, 29.74], [-9.66, -2.66, 29.69], [-1.88, 4.48, 31.2], [-1.9, 1.85, 31.37], [-9.69, -3.9, 31.48], [-7.75, 1.46, 7.49], [-7.75, -3.1, 7.23], [-7.75, -0.3, 7.95], [-7.75, -1.88, 9.05], [-5.81, -2.61, 9.16], [-7.75, -0.46, 10.56], [-7.75, -3.13, 10.96], [-7.75, 1.38, 11.16], [-7.75, -1.37, 12.37], [-5.81, -1.96, 12.51], [-7.75, 0.48, 12.98], [-7.75, 2.02, 14.32], [-7.75, -2.43, 14.32], [-7.75, 0.48, 15.67], [-5.81, -1.96, 16.14], [-7.75, -1.37, 16.28], [-7.75, 1.37, 17.51], [-7.75, -3.16, 17.65], [-7.75, -0.48, 18.12], [-7.75, -2.02, 19.46], [-5.81, -2.69, 19.46], [-7.75, -0.48, 20.8], [-7.75, -3.16, 21.27], [-7.75, 1.37, 21.41], [-7.75, -1.37, 22.64], [-5.81, -1.96, 22.78], [-7.75, 0.48, 23.25], [-7.75, 2.02, 24.6], [-7.75, -2.43, 24.6], [-7.75, 0.48, 25.94], [-5.81, -1.96, 26.41], [-7.75, -1.37, 26.55], [-7.76, 1.39, 27.75], [-7.74, -3.13, 27.93], [-7.75, -0.45, 28.39], [-7.78, -1.91, 29.79], [-5.82, -2.64, 29.77], [-7.83, -0.46, 31.2], [-7.81, -3.13, 31.54], [-7.8, 1.41, 31.51], [-4.04, 3.23, 43.19], [-5.0, -1.89, 42.94], [-4.03, -0.61, 40.81], [-5.0, 1.95, 40.86], [-4.03, 3.23, 38.49], [-5.0, -1.89, 38.49], [-4.14, -0.58, 36.11], [-5.17, 2.0, 36.26], [-3.31, -1.49, 33.05], [-5.67, -1.95, 34.04], [-5.97, 0.67, 43.19], [-8.88, 0.67, 42.94], [-7.91, 1.95, 40.81], [-6.94, -0.61, 40.86], [-5.97, 0.67, 38.49], [-8.87, 0.67, 38.49], [-6.09, -3.22, 36.23], [-7.08, -0.59, 36.18], [-6.05, 0.74, 33.86], [-9.18, 0.8, 33.98], [-7.91, -1.89, 43.19], [-10.81, -1.89, 42.94], [-9.84, -0.61, 40.81], [-8.88, -3.17, 40.86], [-7.9, -1.89, 38.49], [-10.81, -1.89, 38.49], [-10.15, -0.56, 35.97], [-8.9, -3.03, 36.38], [-8.14, -1.6, 33.05], [-10.02, -3.98, 34.03], [-9.85, -4.45, 43.19], [-3.07, 0.67, 42.94], [-2.1, 1.95, 40.81], [-3.06, 4.51, 40.86], [-9.84, -4.45, 38.49], [-3.06, 0.67, 38.49], [-2.02, 1.8, 36.2], [-3.38, 4.1, 35.27], [-1.86, 3.38, 33.01], [-3.54, 1.4, 34.03]], "largest_force_eV_per_A": 0.04}, "notes_on_the_results": {"warnings": ["The Fermi level has reached r²SCAN's own conduction band, whose carriers hold it back, so the barriers are less sure. The edges are read just behind the relaxed atoms.", "The joined cell has rearranged, moving an atom of Sc in ScPt by 2.5 Å, and another search could end elsewhere."]}, "run_times": ["structure search with the learned potential PET-MAD and D3 (160 atoms): 527 s on 16 vCPUs (AMD EPYC).", "r²SCAN+rVV10 potentials and edges of a bulk crystal in our DFT code (16 atoms): 6 s on 16 vCPUs (AMD EPYC).", "HSE06 band edges of a bulk crystal in our DFT code (16 atoms): 13 s on 16 vCPUs (AMD EPYC).", "r²SCAN+rVV10 relaxation of a slab in our DFT code, 3 runs (40 to 160 atoms): 72 to 706 s each on 16 vCPUs (AMD EPYC, Intel Xeon).", "r²SCAN+rVV10 single point of a slab in our DFT code (160 atoms): 234 s on 60 vCPUs (Intel Xeon).", "r²SCAN+rVV10 single point of a slab in our DFT code, 2 runs (40 to 120 atoms): 52 to 147 s each on 16 vCPUs (AMD EPYC, Intel Xeon)."]}